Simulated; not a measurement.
{"film": "amorphous Ga–Zn oxide (Ga:Zn = 1:5)", "defect": "one added F", "series": "Added F atoms in amorphous Ga–Zn oxide (Ga:Zn = 1:5), from site to site", "method": "Plane-wave PAW DFT in our DFT code, at the one k-point (¼, ¼, ¼) and at the film's own fixed lattice. r²SCAN found the structures, with the middle of a smooth cutoff at 330 eV in the searches and then at 540 eV. HSE06, DD-PBE0 and HISS are single points at those structures, at 510 eV. DD-PBE0 has 1/ε∞ = 0.288 of exact exchange, by the film's calculated ε∞, and HISS is a double range-separated hybrid. An even number of electrons was relaxed without spin, and then tested for a lower magnetic state in r²SCAN, but not in the hybrids. \"HSE06, relaxed\" is no single point, but has each structure converged again in HSE06. At each charge DFT relaxed starting structures about the site. Where a first round of those gave a form of the wanted sort, with an even number of electrons, a learned potential proposed more. The lowest form of that sort was taken, which needn't be the lowest in the cell. Where hops were searched, it then settled, step by step, into any lower minimum that it reaches with its charge kept, either over less than 0.2 eV or, if that minimum is no hop away, by a way no higher than its lowest hop. The film wasn't annealed about it. Only the ion F⁻ was searched, between the film's atoms or in the place of an O that it pushes out. The first starts lay within about 3.5 Å of the chosen O, and were followed wherever they relaxed to. A hop moves the defect by over 1.5 Å, or changes which anions are bonded to each other. It keeps its charge all the way, and in r²SCAN has a barrier back of at least 0.15 eV. Ways on which the charge leaves for a band weren't aimed at, and don't count. A move of under 2.5 Å counts only if the ion both loses a metal and gains one. Changing places with an O was hardly searched. A hop may only cross the void that it's in, and leaving that can take several times as much, so the lowest doesn't show how mobile it is. A hop's barrier is r²SCAN's highest saddle over the start, with no zero-point energy or correction for images. Where it has several, those within 0.1 eV of that one were tested too, and some lower ones, as where its prefactor is large. Its rate adds the waiting time over any of them that lengthens the wait by a quarter or more in some method. An untested one may still be the slowest. A rate is along that one way, and counts no time in any minimum but the start. A hop's end may fall further. A single hop may be undone, so these aren't the activation energies of diffusion. Climbing-image nudged elastic bands (NEBs) ran towards the likeliest neighbouring minima. A saddle was sought at each hump, and any that converged was relaxed down both sides, until saddles, or NEBs with no hump, joined the two ends, or a few rounds had run. The lowest hops found are given, with each sort of end in turn. Rates are from harmonic transition-state theory with quantum modes and no thermal expansion, times Skodje and Truhlar's tunnelling factor for a parabolic barrier. A prefactor is one saddle's rate divided by exp(−barrier/kT), so it includes the zero-point energy, which the barrier leaves out. Every method's rate has r²SCAN's prefactor, in which any other mode within 15 cm⁻¹ of zero counts as 15. The modes are the whole cell's, at the lower cutoff. Structures and charges are r²SCAN's. A way that was still unjoined after a few rounds of NEBs was dropped, unless those put it under every joined hop, in which case more were run. In, Ga and Zn count as bonded to O, F or N within 2.65, 2.35 and 2.5 Å, and to Cl within 0.35 more. Two anions are bonded within 2.1 Å, or 2.3 with Cl. A metal's count of O leaves out an added O₂. Its bond to O is broken or made if it passes that length by 0.15 Å on both sides.", "film's_making": "The film is modelled by 7 cubic, periodic and stoichiometric cells of 150 atoms, with no surface and no hydrogen of their own. A learned potential cooled each from a melt, at 30 K/ps from 1,900 to 700 K, at no pressure. Most compositions were cooled more slowly, but those like this one then tend to crystallise. 1 more of this film's cells was dropped for beginning to crystallise. r²SCAN relaxed the cells to zero pressure, though a cube keeps a shear stress of about 1 GPa, and aged them: it put a vacancy (neutral, and +2) or a proton at each O, or a hydride beside each metal atom, relaxed, undid that and relaxed again, and kept any form that was over 0.04 eV lower with no O–O or metal–metal bond. A wider search can still find lower ones. A sputtered or ALD film isn't made so, and its structure may differ.", "known_errors": "At 14 sites of seven such defects in two compositions, r²SCAN's search was repeated with about twice the starts and paths. Two, of F and Cl in an O's place, found lower starts and hadn't ended. Of the others' 14 lowest barriers, eight stayed within 0.05 eV, and six fell, by 3 to 23%, so a lower hop is often missed. Converged again in cells four times as large, in r²SCAN at the lower cutoff, 13 barriers moved by 0.06 eV (root mean square; 4% of their mean), and one of them by about 20%. Another, which moves 26 atoms, didn't converge there. At the same structures, 94 r²SCAN barriers, none of them O₂'s, differed in VASP by 0.05 eV (root mean square; 4% of their mean), and the oxide ion's by 9%. Against the RPA at the same structures, 131 barriers of F, Cl, N₂ and the oxide ion differed by 8% in r²SCAN, 4% in HSE06, 5% in DD-PBE0 and 14% in HISS (root mean squares, over their mean of 1.3 eV). These defects' prefactors weren't tested, and nor was the harmonic approximation.", "lab_check": "We know of no measured barrier or rate that is surely this defect's, so these values are unchecked.", "cell": {"atoms": "Ga12 Zn60 O78", "side_Å": 12.41, "film's_density_g/cm³": 5.27}, "site": "cell 3, site 119, an O that was chosen at random, apart from its cell's others", "charges": [{"charge": "−1", "start": {"it_is": "a fluoride ion", "its_anions": [{"atom": "F", "its_metals_(and_how_many_O_each_has)": "Zn at 2.03 Å (3 O), Zn at 2.05 Å (4 O)", "Bader_charge_e": -0.8}]}, "search": "21 relaxations at neighbouring places, 26 NEBs and 29 saddles, some of which may be the same", "hops": [{"hop": "F moves to another place", "its_move_Å": 4.71, "its_metals": {"kept": "none", "lost": "Zn2", "gained": "Zn4"}, "saddles_on_the_way": 2, "film's_change": {"furthest_move": "F by 4.71 Å", "move_over_0.5_Å": "1 F and 2 Zn", "bonds_broken": "1 Zn–O", "bonds_made": "1 Zn–O"}, "saddle": {"its_unstable_mode_moves_most": "F", "its_anions": [{"atom": "F", "its_metals_(and_how_many_O_each_has)": "Zn at 1.96 Å (4 O), Zn at 2.02 Å (3 O), Zn at 2.16 Å (4 O)", "Bader_charge_e": -0.79}], "atoms_within_3.5_Å_of_the_moving_F_xyz": "F 0.00 0.00 0.00; Zn -1.45 -1.15 -0.63; Zn 0.91 0.85 -1.59; Zn 0.33 -0.73 2.00; O 2.10 0.30 1.39; O -1.52 -1.48 1.39; O -0.43 0.00 -2.56; Zn 1.82 2.10 0.87; O 1.28 2.61 -0.94; O -1.86 2.40 -1.36; Zn 2.82 -1.50 0.92; O -0.09 0.43 3.45; O -1.33 -3.17 -0.56; O 2.85 0.62 -1.91", "imaginary_wavenumber_cm⁻¹": 77}, "end": {"it_is": "a fluoride ion", "its_anions": [{"atom": "F", "its_metals_(and_how_many_O_each_has)": "Zn at 2.08 Å (4 O), Zn at 2.10 Å (4 O), Zn at 2.38 Å (4 O), Zn at 2.38 Å (4 O)", "Bader_charge_e": -0.81}]}, "end_over_the_start_eV": {"r²SCAN": 0.07, "HSE06": 0.08, "DD-PBE0": 0.05, "HISS": 0.01, "HSE06, relaxed": 0.08}, "barrier_eV": {"r²SCAN": 0.95, "HSE06": 0.98, "DD-PBE0": 0.94, "HISS": 0.85, "HSE06, relaxed": 0.98}, "barrier's_range_across_methods": {"eV": 0.12, "percent_of_their_mean": 13}, "zero-point_change_eV": 0.05, "rates": {"100 °C": {"prefactor_THz": 1.3, "log10_of_the_rate_per_second": {"r²SCAN": -0.8, "HSE06": -1.1, "DD-PBE0": -0.6, "HISS": 0.6, "HSE06, relaxed": -1.1}, "range_in_decades": 1.7}, "250 °C": {"prefactor_THz": 1.8, "log10_of_the_rate_per_second": {"r²SCAN": 3.1, "HSE06": 2.8, "DD-PBE0": 3.2, "HISS": 4.0, "HSE06, relaxed": 2.8}, "range_in_decades": 1.2}, "400 °C": {"prefactor_THz": 2.0, "log10_of_the_rate_per_second": {"r²SCAN": 5.2, "HSE06": 5.0, "DD-PBE0": 5.2, "HISS": 5.9, "HSE06, relaxed": 5.0}, "range_in_decades": 0.9}}}, {"hop": "F moves to another place", "its_move_Å": 4.66, "its_metals": {"kept": "none", "lost": "Zn2", "gained": "Zn2"}, "saddles_on_the_way": 2, "film's_change": {"furthest_move": "F by 4.66 Å", "move_over_0.5_Å": "1 F and 1 Zn"}, "saddle": {"its_unstable_mode_moves_most": "F", "its_anions": [{"atom": "F", "its_metals_(and_how_many_O_each_has)": "Zn at 1.93 Å (3 O), Zn at 2.04 Å (5 O), Zn at 2.06 Å (4 O)", "Bader_charge_e": -0.8}], "atoms_within_3.5_Å_of_the_moving_F_xyz": "F 0.00 0.00 0.00; Zn 1.90 -0.30 -0.16; Zn -1.77 0.61 -0.82; Zn -0.30 -0.07 2.04; O -2.11 0.25 1.31; O -0.48 0.68 -2.39; O 1.72 -0.53 1.80; O 1.79 -2.29 -0.12; O 2.54 0.82 -1.59; O -1.72 2.65 -0.21; Zn 0.87 2.05 -2.28; Ga 0.19 -0.80 -3.13; Ga 1.29 -2.47 1.78; O -2.63 -1.04 -1.73; O -0.34 -1.98 2.73", "imaginary_wavenumber_cm⁻¹": 97}, "end": {"it_is": "a fluoride ion", "its_anions": [{"atom": "F", "its_metals_(and_how_many_O_each_has)": "Zn at 2.09 Å (5 O), Zn at 2.19 Å (4 O)", "Bader_charge_e": -0.82}]}, "end_over_the_start_eV": {"r²SCAN": 0.37, "HSE06": 0.4, "DD-PBE0": 0.38, "HISS": 0.38, "HSE06, relaxed": 0.4}, "barrier_eV": {"r²SCAN": 1.17, "HSE06": 1.19, "DD-PBE0": 1.19, "HISS": 1.2, "HSE06, relaxed": 1.2}, "barrier's_range_across_methods": {"eV": 0.04, "percent_of_their_mean": 3}, "zero-point_change_eV": 0.01, "rates": {"100 °C": {"prefactor_THz": 6.4, "log10_of_the_rate_per_second": {"r²SCAN": -2.9, "HSE06": -3.3, "DD-PBE0": -3.2, "HISS": -3.4, "HSE06, relaxed": -3.3}, "range_in_decades": 0.5}, "250 °C": {"prefactor_THz": 7.1, "log10_of_the_rate_per_second": {"r²SCAN": 1.6, "HSE06": 1.3, "DD-PBE0": 1.4, "HISS": 1.3, "HSE06, relaxed": 1.3}, "range_in_decades": 0.3}, "400 °C": {"prefactor_THz": 7.4, "log10_of_the_rate_per_second": {"r²SCAN": 4.1, "HSE06": 3.9, "DD-PBE0": 4.0, "HISS": 3.9, "HSE06, relaxed": 3.9}, "range_in_decades": 0.3}}}], "barriers_of_the_other_hops_that_were_found,_in_r²SCAN_at_the_lower_cutoff_eV": [1.2, 1.74, 1.87, 1.89], "notes": ["r²SCAN's search also met a minimum 0.11 eV under the start, with the defect 6.5 Å away and 3 of the atoms moved by over 0.5 Å."]}], "note_on_the_runs": "A run of rough relaxations has up to four, with the time of all and the steps of the longest.", "run_times": ["rough r²SCAN relaxations of a search, in our DFT code, 6 runs (151 atoms): 124 to 749 s each on 4 vCPUs (AMD EPYC, Intel Xeon).", "rough r²SCAN bands, with their saddles and descents, in our DFT code, 26 runs (151 atoms): 351 to 4,023 s each on 4 vCPUs (AMD EPYC, Intel Xeon).", "r²SCAN saddle search and single point, in our DFT code, 2 runs (151 atoms): 179 to 578 s each on 8 vCPUs (Intel Xeon).", "single points in HSE06, DD-PBE0, HISS, with the search for lower states, in our DFT code, 4 runs (151 atoms): 46 to 52 s each on one H100.", "HSE06 saddle search and single point, in our DFT code, 2 runs (151 atoms): 28 to 30 s each on one H100.", "r²SCAN relaxation and single point, in our DFT code, 2 runs (151 atoms): 360 to 485 s each on 8 vCPUs (Intel Xeon).", "HSE06 relaxation and single point, in our DFT code, 2 runs (151 atoms): 24 to 32 s each on one H100.", "the whole cell's rough r²SCAN force constants, by finite differences, in our DFT code, 3 runs (151 atoms): 146 to 169 s each on one H100."]}